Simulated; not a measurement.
{"material": "I4₁/amd TiO₂(101) on R-3c Ba₃W₂O₉(01-12)", "family": "junctions of semiconductors and insulators", "design": {"substrate": "Ba3W2O9", "film": "TiO2 I4_1/amd", "fit": 1}, "method": "One abrupt interface between two stoichiometric slabs in vacuum, at 0 K, with the film strained to the substrate. Indices are on the axes of each space group's standard setting. Each crystal was relaxed beforehand in r²SCAN+rVV10 in VASP. The learned potential PET-MAD ranked its faces and endings, and with D3 chose the arrangement, and but for magnetic metals and some other magnets set the film's thinning and inner displacements and each slab's far face, which DFT holds as they are. r²SCAN+rVV10 in our DFT code (PAW, 480 eV, dipole correction) relaxed up to 6 Å on each side of the interface, and the same atoms of each slab alone, for up to three pairs of endings. The values are those of the pair with the highest work of separation less the cost of its two cuts, which is the potential's less what the bare slabs gain in DFT. Band edges are those of the unstrained bulk crystals in HSE06, plus any spin–orbit shift from r²SCAN in VASP, lined up by the atoms' potentials in each slab's middle, and followed to the interface along any field there.", "check_against_measurements": {"summary": "The valence offsets were compared with published measurements on 103 pairs, whatever face was measured, and the conduction offsets on 40, many of them derived from measured gaps. They were 0.91 and 0.93 eV off (root mean square). Half of the valence offsets were within 0.38 eV, but 19 missed by over 1 eV, and the worst by 3.9 eV. Sorted afterwards, those with a face that is said to be made neutral by a partly filled plane, or with a warning of a field, did no better than predicting no change, and those with a gap of over 6 eV were about 1.2 eV off. The work and the dipole are unchecked. About a fifth of the library was added after this comparison: most of its magnets, ordered alloys and semimetals, every crystal of over 24 atoms, and those with Pr, Nd or a noble gas.", "properties": {"valence offset": {"bar": "missed, with a mean error in a change of 0.92 eV, against a bar of 0.35 and 1.76 for predicting no change", "least_change_taken_as_resolved": "0.95 eV"}, "conduction offset": {"bar": "missed, with a mean error in a change of 0.70 eV, against a bar of 0.35 and 1.42 for predicting no change", "least_change_taken_as_resolved": "0.95 eV"}}}, "known_limit": "Our DFT code often warns that a k-mesh, which is shifted off Γ, lacks the crystal's symmetry. For 107 bulk crystals with that warning, the HSE06 gaps were within 0.1 eV of VASP's. Its effect on the slabs is untested.", "warnings": ["Only those faces of Ba₃W₂O₉ that have small cells were tried, so it may have one of lower energy.", "Nothing tests how far the two crystals would react in time, or whether this interface could be grown. Other faces, endings or oxygen contents can give very different values."], "caution": "Some of these results are doubtful; see the notes after them.", "substrate": {"formula": "Ba3W2O9", "space_group": "R-3c", "lattice_lengths_A": [10.1, 10.1, 13.839], "face": "(01-12)", "cells_in_the_ending": 1, "outer_planes_before_relaxing": "O₂, Ba₂O₂ at 0.9 Å, W₂O₂ at 1.6 Å, O₂ at 1.8 Å (the cut goes through a plane of O₄, and leaves it partly filled, with O₂)", "on_the_relaxed_bare_face": "each element's outermost atom lies at a depth of 0.0 Å for O, 1.0 Å for Ba and 1.3 Å for W", "hse06_gap_eV": 4.92, "r2scan_rvv10_gap_without_spin_orbit_coupling_eV": 3.89, "spin_orbit_coupling_included": true, "bare_ionisation_energy_eV": 7.13, "bare_electron_affinity_eV": 2.21}, "film": {"formula": "TiO2", "space_group": "I4_1/amd", "lattice_lengths_A": [3.785, 3.785, 9.516], "face": "(101)", "cells_in_the_ending": 1, "outer_planes_before_relaxing": "O, TiO at 0.8 Å, TiO at 1.5 Å, O at 2.3 Å", "on_the_relaxed_bare_face": "each element's outermost atom lies at a depth of 0.0 Å for O and 0.8 Å for Ti", "note": "The lattice lengths are the unstrained crystal's, and the bare levels the strained film's.", "hse06_gap_eV": 3.59, "r2scan_rvv10_gap_without_spin_orbit_coupling_eV": 2.48, "spin_orbit_coupling_included": false, "bare_ionisation_energy_eV": 8.43, "bare_electron_affinity_eV": 4.84}, "fit": "4 cells of TiO₂(101) on 1 of Ba₃W₂O₉(01-12), with [010] along [01-1-1], in 75.1 Å² and 256 atoms; the film is strained by −1.4% and −1.8% in the plane and +1.8% along its normal", "values": {"valence_offset_eV": -0.21, "conduction_offset_eV": -1.54, "work_of_separation_J_per_m2": 0.62, "shortest_distance_across_A": 2.0, "interface_dipole_eV": 1.08, "alignment": "staggered (type II), with the lower conduction edge in TiO₂ and the higher valence edge in Ba₃W₂O₉"}, "standard_errors": {}, "definitions": {"valence_offset_eV": "The film's valence edge less the substrate's.", "conduction_offset_eV": "The film's conduction edge less the substrate's.", "work_of_separation_J_per_m2": "The energy to part the interface into two relaxed slabs, with the film still strained.", "shortest_distance_across_A": "The shortest distance between an atom of the substrate and one of the film.", "interface_dipole_eV": "How far joining raises the film's levels against the substrate's, from where a common vacuum level puts them."}, "search": ["the learned potential PET-MAD, with D3's dispersion, relaxed 32 placings, and has a work of separation of 0.68 J/m² for this one", "Ba₃W₂O₉ ends, before relaxing and in one cell of its face, in O₂, Ba₂O₂ at 0.9 Å, W₂O₂ at 1.6 Å, O₂ at 1.8 Å (the cut goes through a plane of O₄, and leaves it partly filled, with O₂)", "TiO₂ ends, before relaxing and in one cell of its face, in O, TiO at 0.8 Å, TiO at 1.5 Å, O at 2.3 Å"], "other_endings": [], "bonding": "shortest distance across 2.00 Å (Ti–O, the film's atom first); contacts within 1.17 times their covalent radii and 0.7 Å of both atoms' shortest: Ti–O 2.7 per nm² at 2.00–2.03 Å, O–Ba 6.7 per nm² at 2.83–3.06 Å", "structure": {"cell_A": [[7.435, 0.0, 0.0], [0.0, 10.1, 0.0], [0.0, 0.0, 57.6]], "symbols": "O O Ba Ba O O W W O O O O Ba Ba O O O O O O W W O O Ba Ba O O O O Ba Ba O O W W O O O O Ba Ba O O O O O O W W O O Ba Ba O O O O Ba Ba O O W W O O O O Ba Ba O O O O O O W W O O Ba Ba O O O O Ba Ba O O W W O O O O Ba Ba O O O O O O W W O O Ba Ba O O O Ti O O Ti O O Ti O O Ti O O Ti O O Ti O O Ti O O Ti O O Ti O O Ti O O Ti O O Ti O O Ti O O Ti O O Ti O O Ti O O Ti O O Ti O O Ti O O Ti O O Ti O O Ti O O Ti O O Ti O O Ti O O Ti O O Ti O O Ti O O Ti O O Ti O O Ti O O Ti O O Ti O O Ti O O Ti O O Ti O O Ti O O Ti O O Ti O O Ti O O Ti O O Ti O O Ti O O Ti O O Ti O O Ti O O Ti O O Ti O", "substrate_atoms": 112, "positions_from_the_learned_potential_A": [[0.38, 1.06, 7.28], [4.1, 3.99, 7.28], [1.54, 3.4, 8.27], [5.26, 1.65, 8.27], [1.57, 8.51, 8.08], [5.29, 6.64, 8.08], [1.0, 0.01, 8.61], [4.71, 5.04, 8.61], [2.64, 0.84, 8.87], [6.36, 4.21, 8.87], [6.58, 9.45, 9.06], [2.86, 5.7, 9.06], [0.08, 6.86, 9.84], [3.8, 8.3, 9.84], [0.16, 1.53, 9.93], [3.87, 3.52, 9.93], [4.88, 5.76, 10.61], [1.16, 9.39, 10.61], [1.38, 4.23, 10.78], [5.1, 0.82, 10.78], [3.0, 5.03, 11.04], [6.72, 0.03, 11.04], [2.52, 6.69, 11.59], [6.23, 8.46, 11.59], [2.44, 1.63, 11.64], [6.16, 3.42, 11.64], [3.62, 4.26, 12.55], [7.34, 0.79, 12.55], [7.29, 5.86, 12.69], [3.57, 9.29, 12.69], [1.03, 8.43, 13.54], [4.75, 6.72, 13.54], [0.97, 3.41, 13.58], [4.69, 1.64, 13.58], [0.49, 5.05, 14.18], [4.21, 0.0, 14.18], [2.08, 5.88, 14.45], [5.8, 9.27, 14.45], [6.01, 4.31, 14.54], [2.3, 0.74, 14.54], [7.01, 1.72, 15.33], [3.3, 3.33, 15.33], [7.01, 6.52, 15.33], [3.3, 8.63, 15.33], [4.3, 0.74, 16.12], [0.58, 4.31, 16.12], [0.8, 9.27, 16.21], [4.51, 5.88, 16.21], [2.39, 0.0, 16.48], [6.11, 5.05, 16.48], [1.9, 1.64, 17.08], [5.62, 3.41, 17.08], [1.84, 6.72, 17.12], [5.56, 8.43, 17.12], [3.02, 9.29, 17.97], [6.74, 5.86, 17.97], [6.71, 0.81, 18.12], [2.99, 4.24, 18.12], [0.46, 3.38, 18.97], [4.18, 1.67, 18.97], [0.4, 8.46, 19.01], [4.12, 6.69, 19.01], [7.35, 0.0, 19.61], [3.63, 5.05, 19.61], [1.5, 0.83, 19.88], [5.22, 4.22, 19.88], [5.44, 9.36, 19.97], [1.72, 5.79, 19.97], [6.44, 6.77, 20.76], [2.72, 8.38, 20.76], [6.44, 1.47, 20.76], [2.72, 3.58, 20.76], [3.72, 5.79, 21.55], [0.0, 9.36, 21.55], [0.22, 4.22, 21.63], [3.94, 0.83, 21.63], [1.81, 5.05, 21.91], [5.53, 0.0, 21.91], [1.33, 6.69, 22.51], [5.04, 8.46, 22.51], [1.27, 1.67, 22.55], [4.99, 3.38, 22.55], [2.46, 4.22, 23.39], [6.16, 0.82, 23.4], [6.13, 5.95, 23.6], [2.42, 9.15, 23.64], [7.29, 8.45, 24.44], [3.63, 6.7, 24.44], [7.22, 3.46, 24.36], [3.51, 1.56, 24.49], [6.81, 5.09, 25.05], [2.98, 10.04, 25.12], [0.98, 5.88, 25.32], [4.56, 9.22, 25.45], [4.86, 4.4, 25.42], [1.1, 0.67, 25.31], [5.83, 1.76, 26.06], [2.17, 3.29, 26.19], [5.93, 6.53, 26.3], [2.05, 8.62, 26.39], [3.01, 0.72, 27.04], [6.92, 4.27, 26.88], [6.98, 9.33, 27.1], [3.54, 5.92, 27.43], [1.13, 0.14, 27.39], [5.09, 4.92, 27.41], [0.5, 1.78, 27.59], [4.4, 3.33, 27.75], [0.83, 6.77, 27.97], [4.56, 8.37, 28.05], [1.37, 9.74, 29.11], [5.95, 5.49, 28.94], [4.69, 8.83, 50.32], [4.69, 0.35, 49.51], [2.84, 0.87, 49.77], [4.69, 2.26, 48.84], [2.83, 2.66, 48.86], [4.7, 9.55, 47.97], [2.84, 2.28, 46.81], [4.7, 9.07, 46.06], [2.84, 9.48, 45.93], [4.7, 0.84, 45.31], [2.84, 1.22, 45.15], [4.7, 8.08, 44.45], [2.84, 0.86, 43.24], [2.84, 2.67, 42.53], [2.84, 8.1, 42.37], [4.7, 9.56, 41.73], [2.84, 9.94, 41.57], [2.84, 1.65, 40.87], [2.84, 9.58, 39.66], [2.84, 1.29, 38.96], [4.7, 1.67, 38.8], [4.7, 8.18, 38.15], [2.84, 8.56, 37.99], [2.84, 0.27, 37.29], [2.84, 8.2, 36.08], [2.84, 10.01, 35.38], [4.7, 0.3, 35.28], [2.84, 1.73, 34.55], [4.7, 2.13, 34.52], [2.93, 8.97, 33.72], [4.84, 1.72, 32.65], [2.88, 8.65, 31.76], [4.75, 8.95, 31.62], [2.95, 0.35, 30.98], [4.78, 0.85, 31.11], [4.69, 2.47, 30.31], [6.55, 3.78, 50.32], [6.55, 5.4, 49.51], [4.69, 5.92, 49.77], [6.55, 7.31, 48.84], [4.69, 7.71, 48.86], [6.55, 4.5, 47.97], [4.69, 7.33, 46.81], [6.56, 4.02, 46.06], [4.7, 4.43, 45.93], [6.56, 5.89, 45.31], [4.7, 6.27, 45.15], [6.56, 3.03, 44.45], [4.7, 5.91, 43.24], [4.7, 7.72, 42.53], [4.7, 3.05, 42.37], [6.56, 4.51, 41.73], [4.7, 4.89, 41.57], [4.7, 6.7, 40.87], [4.7, 4.53, 39.66], [4.7, 6.34, 38.96], [6.56, 6.72, 38.8], [6.56, 3.13, 38.15], [4.7, 3.51, 37.99], [4.7, 5.32, 37.29], [4.7, 3.15, 36.08], [4.7, 4.96, 35.38], [6.55, 5.35, 35.24], [4.69, 6.78, 34.51], [6.55, 7.2, 34.4], [4.67, 3.92, 33.74], [6.62, 6.77, 32.47], [4.68, 3.6, 31.77], [6.56, 4.01, 31.63], [4.61, 5.43, 31.08], [6.51, 5.82, 30.81], [6.65, 7.6, 30.12], [0.98, 8.83, 50.32], [0.98, 0.35, 49.51], [6.55, 0.87, 49.77], [0.98, 2.26, 48.84], [6.55, 2.66, 48.86], [0.98, 9.55, 47.97], [6.55, 2.28, 46.81], [0.98, 9.07, 46.06], [6.56, 9.48, 45.93], [0.98, 0.84, 45.31], [6.56, 1.22, 45.15], [0.98, 8.08, 44.45], [6.56, 0.86, 43.24], [6.56, 2.67, 42.53], [6.56, 8.1, 42.37], [0.98, 9.56, 41.73], [6.56, 9.94, 41.57], [6.56, 1.65, 40.87], [6.56, 9.58, 39.66], [6.56, 1.29, 38.96], [0.98, 1.67, 38.8], [0.98, 8.18, 38.15], [6.56, 8.56, 37.99], [6.56, 0.27, 37.29], [6.56, 8.2, 36.08], [6.56, 10.01, 35.38], [0.99, 0.26, 35.22], [6.57, 1.75, 34.64], [0.97, 2.15, 34.39], [6.52, 8.97, 33.72], [0.92, 1.7, 32.49], [6.63, 8.57, 31.7], [1.02, 9.04, 31.76], [6.57, 0.29, 30.71], [1.02, 0.73, 30.76], [1.05, 2.43, 30.15], [2.83, 3.78, 50.32], [2.83, 5.4, 49.51], [0.98, 5.92, 49.77], [2.84, 7.31, 48.84], [0.97, 7.71, 48.86], [2.84, 4.5, 47.97], [0.98, 7.33, 46.81], [2.84, 4.02, 46.06], [0.98, 4.43, 45.93], [2.84, 5.89, 45.31], [0.98, 6.27, 45.15], [2.84, 3.03, 44.45], [0.98, 5.91, 43.24], [0.98, 7.72, 42.53], [0.98, 3.05, 42.37], [2.84, 4.51, 41.73], [0.98, 4.89, 41.57], [0.98, 6.7, 40.87], [0.98, 4.53, 39.66], [0.98, 6.34, 38.96], [2.84, 6.72, 38.8], [2.84, 3.13, 38.15], [0.98, 3.51, 37.99], [0.98, 5.32, 37.29], [0.98, 3.15, 36.08], [0.98, 4.96, 35.38], [2.83, 5.36, 35.27], [0.96, 6.81, 34.62], [2.83, 7.19, 34.5], [0.96, 3.92, 33.71], [2.65, 6.79, 32.59], [0.95, 3.45, 31.66], [2.77, 3.95, 31.7], [0.97, 5.37, 30.56], [2.76, 5.86, 31.09], [2.88, 7.47, 30.18]], "relaxed_positions_A": [[0.38, 1.06, 7.28], [4.1, 3.99, 7.28], [1.54, 3.4, 8.27], [5.26, 1.65, 8.27], [1.57, 8.51, 8.08], [5.29, 6.64, 8.08], [1.0, 0.01, 8.61], [4.71, 5.04, 8.61], [2.64, 0.84, 8.87], [6.36, 4.21, 8.87], [6.58, 9.45, 9.06], [2.86, 5.7, 9.06], [0.08, 6.86, 9.84], [3.8, 8.3, 9.84], [0.16, 1.53, 9.93], [3.87, 3.52, 9.93], [4.88, 5.76, 10.61], [1.16, 9.39, 10.61], [1.38, 4.23, 10.78], [5.1, 0.82, 10.78], [3.0, 5.03, 11.04], [6.72, 0.03, 11.04], [2.52, 6.69, 11.59], [6.23, 8.46, 11.59], [2.44, 1.63, 11.64], [6.16, 3.42, 11.64], [3.62, 4.26, 12.55], [7.34, 0.79, 12.55], [7.29, 5.86, 12.69], [3.57, 9.29, 12.69], [1.03, 8.43, 13.54], [4.75, 6.72, 13.54], [0.97, 3.41, 13.58], [4.69, 1.64, 13.58], [0.49, 5.05, 14.18], [4.21, 0.0, 14.18], [2.08, 5.88, 14.45], [5.8, 9.27, 14.45], [6.01, 4.31, 14.54], [2.3, 0.74, 14.54], [7.01, 1.72, 15.33], [3.3, 3.33, 15.33], [7.01, 6.52, 15.33], [3.3, 8.63, 15.33], [4.3, 0.74, 16.12], [0.58, 4.31, 16.12], [0.8, 9.27, 16.21], [4.51, 5.88, 16.21], [2.39, 0.0, 16.48], [6.11, 5.05, 16.48], [1.9, 1.64, 17.08], [5.62, 3.41, 17.08], [1.84, 6.72, 17.12], [5.56, 8.43, 17.12], [3.02, 9.29, 17.97], [6.74, 5.86, 17.97], [6.71, 0.81, 18.12], [2.99, 4.24, 18.12], [0.46, 3.38, 18.97], [4.18, 1.67, 18.97], [0.4, 8.46, 19.01], [4.12, 6.69, 19.01], [7.35, 0.0, 19.61], [3.63, 5.05, 19.61], [1.5, 0.83, 19.88], [5.22, 4.22, 19.88], [5.44, 9.36, 19.97], [1.72, 5.79, 19.97], [6.44, 6.77, 20.76], [2.72, 8.38, 20.76], [6.44, 1.47, 20.76], [2.72, 3.58, 20.76], [3.72, 5.79, 21.55], [0.0, 9.36, 21.55], [0.22, 4.22, 21.63], [3.94, 0.83, 21.63], [1.81, 5.05, 21.91], [5.53, 0.0, 21.91], [1.33, 6.69, 22.51], [5.04, 8.46, 22.51], [1.27, 1.67, 22.55], [4.99, 3.38, 22.55], [2.46, 4.22, 23.39], [6.15, 0.82, 23.4], [6.13, 5.95, 23.58], [2.43, 9.16, 23.62], [7.28, 8.46, 24.45], [3.63, 6.7, 24.44], [7.23, 3.47, 24.35], [3.53, 1.56, 24.47], [6.82, 5.1, 25.03], [2.97, 10.05, 25.09], [1.0, 5.88, 25.3], [4.55, 9.21, 25.44], [4.86, 4.4, 25.41], [1.11, 0.69, 25.28], [5.86, 1.75, 26.04], [2.19, 3.29, 26.15], [5.95, 6.54, 26.29], [2.03, 8.64, 26.37], [3.01, 0.72, 27.04], [6.92, 4.27, 26.86], [6.99, 9.36, 27.09], [3.55, 5.93, 27.4], [1.14, 0.15, 27.4], [5.1, 4.92, 27.4], [0.53, 1.79, 27.58], [4.4, 3.34, 27.74], [0.85, 6.76, 27.98], [4.6, 8.4, 28.06], [1.35, 9.76, 29.12], [5.95, 5.48, 28.93], [4.68, 8.82, 50.34], [4.68, 0.35, 49.52], [2.83, 0.86, 49.78], [4.69, 2.26, 48.85], [2.82, 2.66, 48.87], [4.69, 9.55, 47.98], [2.83, 2.27, 46.83], [4.69, 9.06, 46.07], [2.83, 9.47, 45.94], [4.69, 0.84, 45.32], [2.83, 1.21, 45.16], [4.69, 8.08, 44.46], [2.83, 0.85, 43.25], [2.83, 2.67, 42.55], [2.83, 8.09, 42.39], [4.69, 9.56, 41.74], [2.83, 9.93, 41.58], [2.83, 1.65, 40.88], [2.83, 9.57, 39.67], [2.83, 1.29, 38.97], [4.69, 1.66, 38.81], [4.69, 8.18, 38.16], [2.83, 8.55, 38.0], [2.83, 0.27, 37.3], [2.83, 8.19, 36.09], [2.83, 10.01, 35.39], [4.69, 0.3, 35.29], [2.83, 1.73, 34.56], [4.69, 2.13, 34.52], [2.93, 8.96, 33.72], [4.82, 1.72, 32.64], [2.87, 8.65, 31.77], [4.74, 8.94, 31.61], [2.93, 0.35, 30.99], [4.76, 0.86, 31.1], [4.67, 2.47, 30.3], [6.54, 3.77, 50.34], [6.54, 5.4, 49.52], [4.69, 5.91, 49.78], [6.54, 7.31, 48.85], [4.68, 7.71, 48.87], [6.55, 4.5, 47.98], [4.69, 7.32, 46.83], [6.55, 4.01, 46.07], [4.69, 4.42, 45.94], [6.55, 5.89, 45.32], [4.69, 6.26, 45.16], [6.55, 3.03, 44.46], [4.69, 5.9, 43.25], [4.69, 7.72, 42.55], [4.69, 3.04, 42.39], [6.55, 4.51, 41.74], [4.69, 4.88, 41.58], [4.69, 6.7, 40.88], [4.69, 4.52, 39.67], [4.69, 6.34, 38.97], [6.55, 6.71, 38.81], [6.55, 3.13, 38.16], [4.69, 3.5, 38.0], [4.69, 5.32, 37.3], [4.69, 3.14, 36.09], [4.69, 4.96, 35.39], [6.54, 5.34, 35.24], [4.68, 6.77, 34.53], [6.54, 7.2, 34.41], [4.66, 3.92, 33.74], [6.61, 6.78, 32.47], [4.66, 3.61, 31.78], [6.55, 4.01, 31.63], [4.61, 5.44, 31.08], [6.49, 5.84, 30.82], [6.65, 7.6, 30.12], [0.97, 8.82, 50.34], [0.97, 0.35, 49.52], [6.54, 0.86, 49.78], [0.97, 2.26, 48.85], [6.54, 2.66, 48.87], [0.97, 9.55, 47.98], [6.54, 2.27, 46.83], [0.97, 9.06, 46.07], [6.55, 9.47, 45.94], [0.97, 0.84, 45.32], [6.55, 1.21, 45.16], [0.97, 8.08, 44.46], [6.55, 0.85, 43.25], [6.55, 2.67, 42.55], [6.55, 8.09, 42.39], [0.97, 9.56, 41.74], [6.55, 9.93, 41.58], [6.55, 1.65, 40.88], [6.55, 9.57, 39.67], [6.55, 1.29, 38.97], [0.97, 1.66, 38.81], [0.97, 8.18, 38.16], [6.55, 8.55, 38.0], [6.55, 0.27, 37.3], [6.55, 8.19, 36.09], [6.55, 10.01, 35.39], [0.98, 0.25, 35.21], [6.56, 1.75, 34.64], [0.97, 2.16, 34.4], [6.51, 8.97, 33.72], [0.91, 1.71, 32.49], [6.62, 8.59, 31.72], [1.01, 9.04, 31.77], [6.56, 0.29, 30.73], [1.01, 0.75, 30.79], [1.02, 2.44, 30.15], [2.83, 3.77, 50.34], [2.83, 5.4, 49.52], [0.97, 5.91, 49.78], [2.83, 7.31, 48.85], [0.97, 7.71, 48.87], [2.83, 4.5, 47.98], [0.97, 7.32, 46.83], [2.83, 4.01, 46.07], [0.97, 4.42, 45.94], [2.83, 5.89, 45.32], [0.97, 6.26, 45.16], [2.83, 3.03, 44.46], [0.97, 5.9, 43.25], [0.97, 7.72, 42.55], [0.97, 3.04, 42.39], [2.83, 4.51, 41.74], [0.97, 4.88, 41.58], [0.97, 6.7, 40.88], [0.97, 4.52, 39.67], [0.97, 6.34, 38.97], [2.83, 6.71, 38.81], [2.83, 3.13, 38.16], [0.97, 3.5, 38.0], [0.97, 5.32, 37.3], [0.97, 3.14, 36.09], [0.97, 4.96, 35.39], [2.83, 5.35, 35.26], [0.96, 6.81, 34.62], [2.82, 7.19, 34.5], [0.96, 3.92, 33.72], [2.65, 6.79, 32.59], [0.94, 3.47, 31.67], [2.77, 3.95, 31.7], [0.96, 5.36, 30.57], [2.75, 5.87, 31.08], [2.87, 7.47, 30.17]], "largest_force_eV_per_A": 0.014}, "notes_on_the_results": {"warnings": ["Ba₃W₂O₉'s bare levels, and so the dipole, are those of its partly filled plane, and may be far from a real surface's. So may the line-up, where the crystals hardly bond."]}, "run_times": ["structure search with the learned potential PET-MAD and D3 (256 atoms): 542 s on 16 vCPUs (Intel Xeon).", "r²SCAN+rVV10 potentials and edges of a bulk crystal in our DFT code, 2 runs (6 to 28 atoms): 7 to 11 s each on 16 vCPUs (Intel Xeon).", "HSE06 band edges of a bulk crystal in our DFT code (28 atoms): 9 s on 60 vCPUs (AMD EPYC).", "HSE06 band edges of a bulk crystal in our DFT code (6 atoms): 8 s on 16 vCPUs (AMD EPYC).", "r²SCAN+rVV10 relaxation of a slab in our DFT code, 3 runs (112 to 256 atoms): 75 to 902 s each on 16 vCPUs (AMD EPYC).", "r²SCAN+rVV10 single point of a slab in our DFT code, 3 runs (112 to 256 atoms): 40 to 477 s each on 16 vCPUs (AMD EPYC, Intel Xeon)."]}